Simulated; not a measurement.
{"series": "Adsorption of the hydrogen halides on a free monolayer of MoS₂, with one top S in 16 missing, beyond DFT", "what_changes": "the halogen", "about": "These values are gathered from the members' own records, and the series may have further members that aren't given here. A pair of members is compared in the methods that have both. The methods disagree on it if two put it in opposite orders, each by more than any stated margin, and it's otherwise too close to tell if one is within that margin. Signs are counted likewise. A percentage is null where the mean size is within the margin. Agreement between methods doesn't show that they're right.", "quantities": [{"quantity": "adsorption energy, in eV", "methods_and_checks": ["Plane-wave PAW DFT, with one adsorbate in a periodic slab's cell. A learned potential proposed the poses, r²SCAN+rVV10 relaxed the best, and the other functionals took its lowest structure, which they relaxed again on metals and left as it was elsewhere, so another form may be lower in them. Each value is for the lowest structure found in which the adsorbate stays whole, counted from the clean slab and the free adsorbate, and is negative for binding. A member that reacted in every start, or in effect in its lowest structure, is missing. Reactions weren't searched for and no barrier was calculated, so a member with no remark on a lower product may be only metastable too. Members can also differ in their cell, as each one's coverage shows, and unlike surfaces in their slab's thickness and in how fully they're ended. The methods beyond DFT are single points on r²SCAN+rVV10's structures. The RPA takes the whole slab and PBEsol's orbitals, and rSE adds renormalised single excitations. A CCSD(T)-corrected value is RPA+rSE's on the slab, or failing that r²SCAN+rVV10's, plus CCSD(T)'s difference from it on a capped cluster."], "members": [{"member": "HF", "note": "0.7 per nm²; no bond to the surface; in r²SCAN+rVV10 its class is unchecked against measurements; in RPA+rSE its class is unchecked against measurements; a value beyond DFT has a doubt", "RPA+rSE": -0.17, "RPA": -0.07, "r²SCAN+rVV10": -0.23, "rev-vdW-DF2": -0.19, "RPBE-D3": -0.24, "HSE06-D3": -0.22, "ωB97M-V": -0.25}, {"member": "HCl", "note": "0.7 per nm²; no bond to the surface; in r²SCAN+rVV10 its class is unchecked against measurements; in RPA+rSE its class is unchecked against measurements", "RPA+rSE": -0.2, "RPA": -0.15, "r²SCAN+rVV10": -0.24, "rev-vdW-DF2": -0.23, "RPBE-D3": -0.3, "HSE06-D3": -0.33, "ωB97M-V": -0.29}], "agreement": {"margin": 0.05, "all methods": {"on_each_member's_sign": {"agree": 2, "disagree": 0}, "on_each_pair's_order": {"agree": 0, "disagree": 0, "too_close_to_tell": 1}}, "RPA against RPA+rSE": {"on_each_member's_sign": {"agree": 2, "disagree": 0}, "on_each_pair's_order": {"agree": 0, "disagree": 0, "too_close_to_tell": 1}, "mean_difference": 0.075, "mean_absolute_difference_as_percent_of_the_mean_size": 40.5, "mean_absolute_difference_in_changes_between_members_as_percent_of_their_mean_size": null}, "r²SCAN+rVV10 against RPA+rSE": {"on_each_member's_sign": {"agree": 2, "disagree": 0}, "on_each_pair's_order": {"agree": 0, "disagree": 0, "too_close_to_tell": 1}, "mean_difference": -0.05, "mean_absolute_difference_as_percent_of_the_mean_size": 27.0, "mean_absolute_difference_in_changes_between_members_as_percent_of_their_mean_size": null}, "rev-vdW-DF2 against RPA+rSE": {"on_each_member's_sign": {"agree": 2, "disagree": 0}, "on_each_pair's_order": {"agree": 0, "disagree": 0, "too_close_to_tell": 1}, "mean_difference": -0.025, "mean_absolute_difference_as_percent_of_the_mean_size": 13.5, "mean_absolute_difference_in_changes_between_members_as_percent_of_their_mean_size": null}, "RPBE-D3 against RPA+rSE": {"on_each_member's_sign": {"agree": 2, "disagree": 0}, "on_each_pair's_order": {"agree": 0, "disagree": 0, "too_close_to_tell": 1}, "mean_difference": -0.085, "mean_absolute_difference_as_percent_of_the_mean_size": 45.9, "mean_absolute_difference_in_changes_between_members_as_percent_of_their_mean_size": null}, "HSE06-D3 against RPA+rSE": {"on_each_member's_sign": {"agree": 2, "disagree": 0}, "on_each_pair's_order": {"agree": 0, "disagree": 0, "too_close_to_tell": 1}, "mean_difference": -0.09, "mean_absolute_difference_as_percent_of_the_mean_size": 48.6, "mean_absolute_difference_in_changes_between_members_as_percent_of_their_mean_size": null}, "ωB97M-V against RPA+rSE": {"on_each_member's_sign": {"agree": 2, "disagree": 0}, "on_each_pair's_order": {"agree": 0, "disagree": 0, "too_close_to_tell": 1}, "mean_difference": -0.085, "mean_absolute_difference_as_percent_of_the_mean_size": 45.9, "mean_absolute_difference_in_changes_between_members_as_percent_of_their_mean_size": null}}}]}